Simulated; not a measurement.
{"property": "nucleation of a metal on a surface: a small cluster, flat against heaped", "metal": "Au", "atoms": 6, "substrate": "Pt(111)", "series": ["Au clusters on Pt(111), by the number of atoms", "Clusters of 6 atoms on Pt(111), by the metal", "Clusters of 6 Au atoms, by the substrate"], "slab": "The slab was cut from the bulk crystal, and its lowest 32 atoms are held. Its cell has 64 atoms.", "method": "Plane-wave PAW DFT, with a dipole correction, a 3×3 k-mesh and 0.15 eV of Gaussian smearing, from which the energies are extrapolated to none. r²SCAN+rVV10 (cutoff 570 eV) chose the structures. RPBE (420 eV) and PBEsol (420 eV) relaxed those again wherever they give a value, with no wider search. Each of these has its own lattice constant. In the DFT code each final energy had a search for lower electronic states with collinear spins, which doesn't try every magnetic order. There is no spin–orbit, zero-point or thermal term, and no vibrations were calculated. The free atom is in each method's lowest state, which needn't be the real atom's.", "search": "The learned potentials PET-MAD-S v1.6.0 and PET-OMat-S v1.0.0 (with D3) relaxed 220 random, grown and altered starts, and any that split or came within 4.3 Å of its periodic image was dropped. r²SCAN+rVV10 at 450 eV on a 2×2 k-mesh shifted off Γ began to relax 21 of their low structures, and went on with 8, of which 3 had the full settings. A potential also chose some of the relaxations' steps, but every structure here ends on DFT's own forces (at most 0.06 eV/Å, or 0.08 in the other relaxed methods).", "definitions": "A cluster is heaped if an atom sits on top of others, or stands over 1.2 Å above one and clearly further from the slab, so an upright one counts. Any other is called flat, and can be tilted, puckered or even three-dimensional. Either may be a saddle. One under which a bond of the slab has parted counts apart, as reacted. Reactions, alloying and defects weren't searched for. But for their difference, the energies are of the lower of flat and heaped, and a positive binding is a gain.", "known_errors": "This method missed our own marks against measurements. In r²SCAN+rVV10, dimers' binding on metals had a median error of 47% (0.09 eV; always guessing the measured median gives 34%), too strong in 6 of 14, with the right sign in 10 of 11 changes over 0.1 eV. Lone atoms' binding, nearly all on metals, had a median error of 26% (0.53 eV; always guessing the measured median gives 15%), too strong in 21 of 26, with the right sign in 48 of 62 changes over 0.1 eV. Whether the flat cluster of six is the lower gave the observed wetting in 50 of 59 pairs, and wrongly said 'wets' in 9 and 'does not wet' in 0, while guessing that metals alone are wetted gets 50. No nitride, silica or passivated face was among these. A search of twice the effort from another seed, on 25 random pairs of this sort, ended over 0.1 eV lower for 8 of 129 structures and as much higher for 1 (by at most 1.2 eV, or 11% of that one's binding against free atoms). It found 6 forms that the first hadn't, and missed 3. With a denser mesh (and a metal one layer thicker) or a wider sheet, the binding per atom of 12 clusters of four against free atoms moved by at most 0.09 eV (2%). Heaped less flat moved by at most 0.11 eV (10% of its mean size), but for one case whose new search missed the lowest heap, by 2.0 eV.", "doubts": ["Some of these results are doubtful; see the notes after them."], "energies_eV": {"heaped less flat, for the whole cluster (positive if flat is lower)": {"r²SCAN+rVV10": 0.41, "RPBE": 0.29, "PBEsol": 0.41}, "binding per atom, against lone adatoms": {"r²SCAN+rVV10": 0.3, "RPBE": 0.14, "PBEsol": 0.34}, "binding of the last atom, against a lone adatom": {"r²SCAN+rVV10": 0.49, "RPBE": 0.26, "PBEsol": 0.52}, "energy per atom over the bulk metal": {"r²SCAN+rVV10": 0.16, "RPBE": 0.0, "PBEsol": 0.17}, "binding per atom, against free atoms": {"r²SCAN+rVV10": 3.66, "RPBE": 2.45, "PBEsol": 3.56}, "binding against two clusters, of 4 and 2 atoms": {"r²SCAN+rVV10": 0.77, "RPBE": 0.43, "PBEsol": 0.79}, "binding against two clusters, of 3 and 3 atoms": {"r²SCAN+rVV10": 0.84, "RPBE": 0.47, "PBEsol": 0.85}}, "agreement_on_the_sign": {"heaped less flat, for the whole cluster (positive if flat is lower)": "all 3 methods agree", "binding per atom, against lone adatoms": "all 3 methods agree"}, "structures_in_r²SCAN+rVV10": {"surface_cell_ang": [[11.1, 0.0], [5.55, 9.62]], "flat": {"shape": "planar", "raised_atoms": 0, "distances_between_neighbours_ang": [2.76, 2.76, 2.76, 2.76, 2.76, 2.76, 2.83, 2.83, 2.83], "each_atom's_nearest_in_the_slab_ang": ["Pt 2.70, Pt 2.74, Pt 2.74", "Pt 2.78, Pt 2.78, Pt 2.86", "Pt 2.78, Pt 2.78, Pt 2.87", "Pt 2.78, Pt 2.78, Pt 2.86", "Pt 2.70, Pt 2.74, Pt 2.74", "Pt 2.70, Pt 2.74, Pt 2.74"], "heights_over_the_clean_slab's_highest_atom_but_H_ang": [2.18, 2.24, 2.24, 2.24, 2.18, 2.18], "largest_move_of_a_slab_atom_but_H_ang": 0.11, "bader_charge_e": 0.03, "atoms'_Hirshfeld_moments_muB": [0.0, 0.0, 0.0, 0.0, 0.0, 0.0], "moment_of_the_cell_muB": 0.0, "work_function_eV": 5.06, "binding_within_the_cluster_lifted_off_and_frozen_eV": 12.29, "binding_of_that_frozen_cluster_to_the_slab_eV": 9.68, "distance_to_its_periodic_image_ang": 5.6, "atoms_from_its_middle_ang": ["Au 0.00 3.18 -0.03", "Au 0.00 -1.64 0.03", "Au 1.42 0.82 0.03", "Au -1.42 0.82 0.03", "Au 2.76 -1.59 -0.03", "Au -2.76 -1.59 -0.03"], "nearest_slab_atoms_ang": ["Pt 4.20 -2.43 -2.14", "Pt 0.00 4.85 -2.14", "Pt -4.20 -2.43 -2.14", "Pt 2.85 0.04 -2.22", "Pt 1.46 2.45 -2.22", "Pt -1.39 -2.50 -2.23", "Pt -2.86 0.04 -2.23", "Pt 1.39 -2.50 -2.22", "Pt -1.47 2.45 -2.22", "Pt 0.00 0.00 -2.32"]}, "heaped": {"shape": "three-dimensional", "raised_atoms": 1, "distances_between_neighbours_ang": [2.64, 2.73, 2.73, 2.78, 2.81, 2.81, 2.85, 2.85, 2.92, 2.92], "each_atom's_nearest_in_the_slab_ang": ["Pt 2.66, Pt 2.79, Pt 2.79", "Pt 2.66, Pt 2.80, Pt 2.82", "Pt 2.67, Pt 2.72, Pt 2.79", "Pt 3.74", "Pt 2.66, Pt 2.72, Pt 2.79", "Pt 2.66, Pt 2.80, Pt 2.82"], "heights_over_the_clean_slab's_highest_atom_but_H_ang": [2.17, 2.21, 2.15, 3.5, 2.15, 2.21], "largest_move_of_a_slab_atom_but_H_ang": 0.15, "bader_charge_e": 0.01, "atoms'_Hirshfeld_moments_muB": [0.0, 0.0, 0.0, 0.0, 0.0, 0.0], "moment_of_the_cell_muB": 0.0, "work_function_eV": 5.22, "binding_within_the_cluster_lifted_off_and_frozen_eV": 11.48, "binding_of_that_frozen_cluster_to_the_slab_eV": 10.08, "distance_to_its_periodic_image_ang": 6.2, "atoms_from_its_middle_ang": ["Au 2.00 1.16 -0.23", "Au -0.60 2.48 -0.19", "Au -0.94 -2.15 -0.25", "Au 0.03 0.01 1.10", "Au -2.33 0.26 -0.25", "Au 1.84 -1.76 -0.19"], "nearest_slab_atoms_ang": ["Pt 3.40 1.96 -2.35", "Pt 0.59 1.94 -2.50", "Pt 1.97 -0.46 -2.50", "Pt -3.72 -0.54 -2.38", "Pt -2.32 -2.96 -2.38", "Pt -2.31 1.96 -2.37", "Pt 0.54 -2.99 -2.37", "Pt -0.86 -0.49 -2.50", "Pt -0.86 4.34 -2.26", "Pt 3.33 -2.91 -2.26"]}}, "lone_adatom": {"binding_against_the_free_atom_eV": {"r²SCAN+rVV10": 3.36, "RPBE": 2.31, "PBEsol": 3.22}, "in_r²SCAN+rVV10": {"each_atom's_nearest_in_the_slab_ang": ["Pt 2.65, Pt 2.65, Pt 2.65"], "heights_over_the_clean_slab's_highest_atom_but_H_ang": [2.03], "largest_move_of_a_slab_atom_but_H_ang": 0.1, "bader_charge_e": 0.02, "atoms'_Hirshfeld_moments_muB": [0.0], "moment_of_the_cell_muB": 0.0, "work_function_eV": 5.38}}, "free_atom's_unpaired_electrons": {"r²SCAN+rVV10": 1.0, "RPBE": 1.0, "PBEsol": 1.0}, "bulk_metal_cohesive_energy_eV": {"r²SCAN+rVV10": 3.82, "RPBE": 2.46, "PBEsol": 3.73}, "clean_slab_in_r²SCAN+rVV10": {"work_function_eV": 5.83}, "other_runs": "Those of the lone adatom, the clean slab and the other references are in this pair's record of two atoms, and each smaller cluster's in its own.", "notes_on_the_results": {"doubts": ["With 4, 5 and 6 Au a learned potential gave a lower structure that came too near its periodic image, such as an endless chain, so a larger cell may hold a lower and longer shape.", "The program questioned the state or energy of the lone adatom in r²SCAN+rVV10 (unconfirmed_nonmagnetic_state), the flat cluster of 5 in r²SCAN+rVV10 (unconfirmed_nonmagnetic_state), the heaped cluster of 5 in r²SCAN+rVV10 (unconfirmed_nonmagnetic_state), the flat cluster in r²SCAN+rVV10 (unconfirmed_nonmagnetic_state), the heaped cluster in r²SCAN+rVV10 (unconfirmed_nonmagnetic_state) and the clean slab in r²SCAN+rVV10 (unconfirmed_nonmagnetic_state)."]}, "run_times": ["search for a cluster's structures on the learned potential PET-MAD-S v1.6.0 (70 atoms): 429 s on 8 vCPUs (AMD EPYC).", "search for a cluster's structures on the learned potential PET-OMat-S v1.0.0 (70 atoms): 214 s on 8 vCPUs (AMD EPYC).", "r²SCAN+rVV10 points of a first look at a cluster (first steps chosen on PET-MAD-S v1.6.0, corrected to them), in the DFT code, 9 runs (70 atoms): 74 to 186 s each on 8 vCPUs (AMD EPYC, AMD EPYC 9755, Intel Xeon).", "r²SCAN+rVV10 points of a first look at a cluster (first steps chosen on PET-OMat-S v1.0.0, corrected to them), in the DFT code, 12 runs (70 atoms): 82 to 271 s each on 8 vCPUs (AMD EPYC, AMD EPYC 9755, Intel Xeon).", "r²SCAN+rVV10 points that relax a cluster (first steps chosen on PET-OMat-S v1.0.0, corrected to them), in the DFT code (70 atoms): 102 s on 8 vCPUs (AMD EPYC 9755).", "r²SCAN+rVV10 points that relax a cluster, with the search for lower states (first steps chosen on PET-MAD-S v1.6.0, corrected to them), in the DFT code, 3 runs (70 atoms): 2,722 to 5,273 s each on 16 vCPUs (AMD EPYC 9755, Intel Xeon, Intel Xeon 6975P-C).", "RPBE points that relax a cluster, with the search for lower states (first steps chosen on PET-MAD-S v1.6.0, corrected to them), in the DFT code, 2 runs (70 atoms): 352 to 410 s each on 16 vCPUs (Intel Xeon).", "PBEsol points that relax a cluster, with the search for lower states (first steps chosen on PET-MAD-S v1.6.0, corrected to them), in the DFT code, 2 runs (70 atoms): 415 to 642 s each on 16 vCPUs (AMD EPYC 9755, Intel Xeon).", "r²SCAN+rVV10 single points of a cluster lifted off its slab, with the search for lower states, in the DFT code, 2 runs (6 atoms): 60 to 73 s each on 8 vCPUs (AMD EPYC 9755)."]}